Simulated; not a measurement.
{"material": "amorphous Si₅₂Al₄₈ oxynitride with 15% N", "family": "silicate, aluminate and oxynitride glasses", "design": {"Al": 48, "Mg": 0, "Sr": 0, "La": 0, "Y": 0, "Sc": 0, "Ta": 0, "Ti": 0, "nitrogen": 15}, "nominal_atomic_percent": {"Si": 19.72, "Al": 18.2, "O": 52.77, "N": 9.31}, "method": "One small cell of this glass, which a learned potential quenched from the melt. r²SCAN in the DFT code relaxed the atoms without spin, in a cell whose volume the potential had set, and HSE06 was run on the result. A gap lies between a cell's highest filled and lowest empty levels at Γ, so tail and defect states count. The formation energy is from the elements' crystals and O₂ and N₂ molecules, with no correction. The quench is many orders of magnitude faster than any real melt's, and the glass has no hydrogen or pores, so a deposited film may be denser or lighter. This composition may crystallise, unmix or lose nitrogen when it is really melted.", "check_against_measurements": "None of these values has been checked against measurements.", "atoms_in_the_cell": {"Al": 15, "N": 7, "O": 44, "Si": 16}, "shows_crystalline_order": false, "formation_energy_ev_per_atom": -2.7, "r2scan_gap_ev": 3.861, "hse06_gap_ev": 4.795, "relaxation": {"converged": true, "steps": 6, "energy_change_ev": -0.093, "largest_force_left_ev_per_angstrom": 0.05}, "structure_from_the_learned_potential": {"cubic_cell_side_angstrom": 10.121, "positions_angstrom": {"Al": [[6.396, 9.067, 8.989], [1.093, 5.509, 4.355], [6.742, 6.761, 6.392], [8.146, 5.798, 1.653], [9.457, 3.598, 6.487], [1.161, 1.087, 7.567], [3.935, 5.623, 5.669], [2.796, 0.524, 5.058], [3.752, 7.896, 7.402], [8.071, 4.438, 4.525], [9.656, 1.127, 4.969], [4.753, 2.685, 1.496], [6.113, 6.883, 3.871], [2.466, 8.968, 1.275], [9.916, 3.232, 9.484]], "N": [[2.06, 5.016, 2.705], [4.261, 8.541, 1.828], [4.796, 9.3, 7.984], [8.305, 4.304, 2.72], [7.808, 3.213, 5.867], [10.087, 7.031, 8.721], [7.89, 0.582, 5.302]], "O": [[2.773, 6.732, 8.272], [7.774, 6.059, 7.553], [5.657, 1.527, 6.903], [0.225, 2.038, 6.416], [6.953, 5.744, 4.889], [2.516, 8.35, 6.157], [2.924, 3.079, 0.828], [6.768, 8.101, 5.082], [1.985, 7.595, 0.402], [1.026, 10.048, 5.04], [4.332, 5.88, 1.3], [7.93, 8.676, 8.138], [4.542, 1.125, 2.111], [2.266, 5.562, 5.556], [9.824, 8.181, 6.342], [2.881, 0.868, 6.874], [0.283, 3.301, 1.185], [6.767, 0.365, 9.925], [9.383, 6.95, 2.092], [8.474, 2.337, 9.295], [3.958, 9.712, 4.208], [6.559, 6.769, 2.167], [1.309, 2.238, 8.984], [8.259, 1.729, 1.604], [3.941, 1.75, 8.958], [8.909, 9.006, 3.659], [4.95, 6.75, 6.598], [0.762, 7.373, 4.219], [6.388, 9.571, 3.133], [5.788, 2.099, 4.424], [4.565, 4.039, 5.606], [6.136, 2.862, 0.521], [4.414, 6.242, 3.929], [3.044, 2.146, 4.459], [5.941, 7.609, 9.899], [1.439, 5.082, 9.994], [2.346, 0.398, 0.476], [0.348, 9.814, 8.177], [1.088, 9.072, 2.351], [4.487, 3.815, 2.924], [9.723, 4.367, 8.088], [9.792, 4.764, 5.13], [9.888, 2.152, 3.582], [8.431, 5.307, 10.109]], "Si": [[9.533, 8.501, 7.949], [2.633, 1.764, 9.903], [9.118, 2.872, 2.368], [8.911, 5.782, 8.638], [3.745, 5.341, 2.708], [10.062, 8.135, 2.895], [1.058, 8.414, 5.524], [7.475, 9.416, 4.329], [4.426, 0.783, 7.693], [4.418, 2.957, 4.456], [5.216, 7.302, 1.155], [6.81, 1.874, 5.729], [4.792, 9.835, 2.819], [1.573, 6.659, 9.325], [7.347, 1.796, 0.218], [1.687, 4.245, 1.242]]}}, "structure_relaxed_by_dft": {"cubic_cell_side_angstrom": 10.121, "positions_angstrom": {"Al": [[6.405, 9.079, 8.987], [1.099, 5.514, 4.363], [6.739, 6.728, 6.38], [8.16, 5.784, 1.658], [9.464, 3.622, 6.487], [1.175, 1.065, 7.539], [3.921, 5.609, 5.691], [2.791, 0.544, 5.05], [3.76, 7.913, 7.412], [8.065, 4.433, 4.521], [9.638, 1.146, 4.983], [4.768, 2.694, 1.484], [6.087, 6.886, 3.86], [2.447, 8.963, 1.281], [9.91, 3.177, 9.467]], "N": [[2.058, 5.022, 2.698], [4.264, 8.563, 1.818], [4.808, 9.311, 7.98], [8.297, 4.287, 2.72], [7.832, 3.203, 5.854], [10.096, 7.029, 8.729], [7.884, 0.572, 5.307]], "O": [[2.785, 6.75, 8.284], [7.79, 6.051, 7.535], [5.665, 1.54, 6.904], [0.227, 2.057, 6.423], [6.926, 5.73, 4.866], [2.526, 8.363, 6.159], [2.91, 3.063, 0.835], [6.739, 8.094, 5.085], [1.961, 7.58, 0.437], [1.014, 10.062, 5.076], [4.331, 5.9, 1.289], [7.954, 8.71, 8.153], [4.546, 1.144, 2.112], [2.249, 5.54, 5.59], [9.819, 8.151, 6.344], [2.897, 0.872, 6.864], [0.258, 3.316, 1.165], [6.723, 0.373, 9.942], [9.431, 6.9, 2.111], [8.457, 2.313, 9.285], [3.959, 9.739, 4.204], [6.559, 6.787, 2.163], [1.311, 2.208, 8.974], [8.245, 1.714, 1.61], [3.958, 1.743, 8.968], [8.881, 8.954, 3.643], [4.944, 6.738, 6.604], [0.799, 7.383, 4.221], [6.388, 9.589, 3.137], [5.799, 2.093, 4.417], [4.586, 4.047, 5.591], [6.151, 2.883, 0.521], [4.379, 6.249, 3.93], [3.049, 2.166, 4.462], [5.949, 7.606, 9.885], [1.466, 5.087, 9.99], [2.345, 0.384, 0.456], [0.396, 9.783, 8.159], [1.064, 9.099, 2.363], [4.505, 3.825, 2.915], [9.717, 4.356, 8.111], [9.783, 4.788, 5.125], [9.878, 2.157, 3.59], [8.4, 5.333, 10.105]], "Si": [[9.542, 8.499, 7.947], [2.638, 1.753, 9.895], [9.093, 2.849, 2.373], [8.913, 5.785, 8.646], [3.747, 5.347, 2.694], [10.066, 8.122, 2.901], [1.063, 8.417, 5.54], [7.472, 9.403, 4.33], [4.435, 0.792, 7.684], [4.433, 2.955, 4.454], [5.222, 7.326, 1.142], [6.812, 1.875, 5.728], [4.799, 9.847, 2.82], [1.58, 6.667, 9.338], [7.336, 1.791, 0.222], [1.673, 4.246, 1.238]]}}, "run_times": ["a learned potential's quench at 7 K/ps in LAMMPS, 4 melts to a run, 4 runs (398 to 401 atoms): 3,436 to 3,701 s each on 4 vCPUs (AMD EPYC).", "a learned potential's quench of 6 small cells in LAMMPS (79 atoms): 230 s on 4 vCPUs (AMD EPYC).", "r²SCAN relaxation, 6 runs (79 to 82 atoms): 16 to 38 s each on 16 vCPUs (AMD EPYC, Intel Xeon).", "r²SCAN single point, 6 runs (79 to 82 atoms): 6 to 19 s each on 16 vCPUs (AMD EPYC, Intel Xeon).", "HSE06 single point, 6 runs (79 to 82 atoms): 13 to 27 s each on 16 vCPUs (AMD EPYC, Intel Xeon)."]}